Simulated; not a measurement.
{"reaction": "WO(CH3)3F + Al(CH3)3 → WO(CH3)4 + Al(CH3)2F", "what": "Exchange of ligands in the gas: F on W changes places with CH3 on the Al of Al(CH3)3.", "about": "One reaction of two uncharged molecules in the gas. The first is a precursor for atomic layer or chemical vapour deposition, a fragment of one or the product of its earlier exchanges, and the other a co-reactant, etchant, by-product or radical that it may meet. Such reactions run where doses overlap, and are only analogues of those on a surface. The reaction was listed by rule, so the same pair may react faster in another way, and its molecules may never have been made. Each is taken as a monomer, though some, such as BH3 and many of Al's, dimerise. Formulas show which atoms are joined, and no multiple bonds.", "method": {"program": "PySCF 2.15.1, in Gaussian basis sets with density fitting. Elements beyond Kr have scalar-relativistic core potentials, and lighter ones no relativity.", "search": "The learned potential OrbMol-v2 searched each molecule's shapes, conformers and spins. It sought the path from random guesses with the bonds half made, and by drawing the free molecules together, and followed each saddle down on both sides. Isomers of one complex are taken to interconvert freely.", "structures": "The lowest few forms of each molecule and the lowest path's saddles were relaxed in ωB97X-D3(BJ), in def2-TZVP with def2-SVP on C and H. So were that path's intermediates, and the reactants' complex and the deepest one where the potential binds them by over 34 kJ/mol, in one whole spin. That functional also gave the harmonic vibrations (by finite differences), the dipoles, the Mayer bond orders and the Hirshfeld charges, whose free atoms are spherical, spin-restricted Hartree–Fock ones. A structure that is marked as repeated is ωB97X-V's instead, as are its vibrations.", "energies": "Single points on those structures in def2-TZVPD, with no counterpoise correction. ωB97M-V is the main method, and each molecule has the spin that is lowest in it. Open shells are unrestricted, and so is a singlet saddle, pair's complex or molecule with a partly filled d shell, where ωB97X-D3(BJ) finds that lower. Those states were tested for stability only in that functional, from which the others start. The d⁰ molecules of Cr, Ru and Os were tested too, unless a doubt says otherwise, but are taken as open shells only where all four functionals prefer that by 8 kJ/mol or more, since exact exchange favours it. Other singlet molecules are restricted and untested. r²SCAN has no exact exchange, and usually puts barriers too low. Spin–orbit coupling is left out, but for the levels of free O, OH and halogen atoms, which are from separate first-order PBE0 runs in our DFT code.", "CCSD(T)": "On restricted Hartree–Fock orbitals with a frozen core, in def2-TZVPP, plus MP2's change on going to def2-QZVPP. It isn't extrapolated to a complete basis. Transition metals' outer s and p shells, and the d shells of Ga to Br and In to I, are correlated in these valence bases with no counterpoise correction, which overbinds their saddles and complexes (by up to 26 kJ/mol, or 39%, in a few tests in MP2).", "thermal_terms": "Ideal gases at 1 bar, of rigid rotors with unscaled harmonic vibrations, each in one conformer. The entropy of modes under about 100 cm⁻¹ is damped by Grimme's formula. All the methods share these terms.", "rates": "Transition-state theory from the free reactants over each saddle, with Eckart's tunnelling. That is in series with their meeting, as hard spheres 5 Å across, and with the products' parting, by detailed balance with such a meeting (or for a single product, with its falling apart at kT/h). They're forward rates, in the limit of high pressure, with any complex in a steady state. An error of 10 kJ/mol changes one eightfold at 300 °C. The shared entropies' error can be tenfold too, and isn't in the spread."}, "known_errors": ["Against measurements on small molecules, ωB97M-V missed three of our five marks. Its reaction enthalpies are off by 7 kJ/mol on average (8%) in 27 cases with no transition metal, which passed, and by 20 (24%) in 14 with one, which missed. Its 16 rates of abstraction are off threefold on average, which passed. Its 12 other rates are off twentyfold, and their changes between like cases by 106%, which missed. The worst are its only two of transition metals: Ti(NMe2)4 with NH3 is ten million times too slow, for no known reason, and Fe(CO)4 with H2, which changes spin, 20,000 times too fast. Its 20 activation energies are off by 7 kJ/mol (42%), which missed. In that order CCSD(T), which lacks that Ti case, is off by 6%, 16%, elevenfold, eightfold and 21%. Four more cases have no calculated rate. Nearly all the rates are of silanes and germanes, and none is of Mo, W, Ru, Rh or Ir, nor of an exchange between centres, a silylation, an addition to an oxo or a transfer of O.", "In 47 random cases with a rate, most of them small, a separate search from other random starts gave one over ten times higher in 1 (2%), by 300,000 times, and over ten times lower in 2.", "DFT refines only the potential's lowest saddle for a stage, unless that fails. "], "molecules": {"WO(CH3)3F": {"spin": "singlet", "reacting_bonds": ["W–F 1.95 Å, order 0.85"], "charges_e": ["W +0.73"], "dipole_D": 0.26, "symmetry_number": 3}, "Al(CH3)3": {"spin": "singlet", "reacting_bonds": ["Al–C 1.96 Å, order 1.05"], "dipole_D": 0.01, "symmetry_number": 6}, "WO(CH3)4": {"spin": "singlet", "reacting_bonds": ["W–C 2.15 Å, order 1.01"], "charges_e": ["W +0.75"], "dipole_D": 2.1, "symmetry_number": 4}, "Al(CH3)2F": {"spin": "singlet", "reacting_bonds": ["Al–F 1.67 Å, order 1.06"], "charges_e": ["Al +0.65"], "dipole_D": 1.97, "symmetry_number": 2}}, "reaction_enthalpy_at_298_K_kJ_mol": {"ωB97M-V": -10.4, "PW6B95-D3(BJ)": 1.2, "PBE0-D3(BJ)": 0.6, "r²SCAN-D4": 10.6, "CCSD(T)": -6.8, "range": "21.0 kJ/mol, of values near zero", "signs": "differ"}, "of_which_zero_point_kJ_mol": 1.7, "reaction_entropy_at_298_K_J_mol_K": -4.7, "ωB97M-V_reaction_free_energy_at_1_bar_kJ_mol": {"100 °C": -9.0, "200 °C": -9.1, "300 °C": -9.3, "400 °C": -9.6}, "paths": [{"whole_spin": "singlet", "tries": 128, "path": "The lowest found. A lower one may exist.", "stages": [{"repeated": "So it was repeated in ωB97X-V, which gave any structure and vibrations here.", "no_barrier": "On the potential the free reactants can fall together into an intermediate with both the old and the new bonds with no barrier. ωB97X-V single points at 23 places on that approach, from -2 to -82 kJ/mol over those molecules in their lowest spins (with the zero of the first run), show none over 4 kJ/mol, though one between two of them wouldn't show, and that functional and basis tend to bind more than ωB97M-V does."}, {"saddle_between": "an intermediate with both the old and the new bonds and the products' complex, by descents in DFT", "imaginary_mode_cm-1": "85i", "enthalpy_over_the_free_reactants_at_298_K_kJ_mol": {"ωB97M-V": -29.5, "PW6B95-D3(BJ)": -21.9, "PBE0-D3(BJ)": -18.5, "r²SCAN-D4": -9.3, "range": "20.2 kJ/mol, 102% of their mean size", "signs": "agree"}, "of_which_zero_point_kJ_mol": 7.5, "entropy_at_298_K_J_mol_K": -188.6, "parting": ["W–F 3.40 Å, order 0.04", "Al–C 2.77 Å, order 0.15"], "forming": ["W–C 2.17 Å, order 0.95", "Al–F 1.68 Å, order 0.99"], "charge_on_the_first_reactants_atoms_e": -0.14, "structure_Å": "W 0.00 0.00 0.00; C -1.08 -0.84 1.68; H -1.22 -1.92 1.54; H -2.07 -0.38 1.77; H -0.54 -0.69 2.63; C -1.55 -1.07 -1.01; H -1.27 -1.06 -2.08; H -1.64 -2.12 -0.69; H -2.52 -0.57 -0.89; C -0.27 1.58 -1.40; H -0.29 1.18 -2.42; H -1.19 2.16 -1.22; H 0.61 2.24 -1.32; F 2.79 1.94 -0.11; O 1.42 -0.89 -0.15; Al 2.92 1.99 1.56; C 3.43 0.36 2.48; H 3.13 0.38 3.54; H 4.52 0.23 2.45; H 2.98 -0.53 2.00; C 2.90 3.77 2.36; H 2.40 4.51 1.72; H 2.40 3.76 3.34; H 3.93 4.13 2.53; C 0.18 1.55 1.52; H -0.80 1.86 1.91; H 0.76 1.19 2.39; H 0.64 2.46 1.08"}], "lowest_complexes_found": [{"what": "the products' complex", "enthalpy_over_the_free_reactants_at_298_K_kJ_mol": {"ωB97M-V": -137.5, "PW6B95-D3(BJ)": -130.0, "PBE0-D3(BJ)": -123.1, "r²SCAN-D4": -126.2, "range": "14.4 kJ/mol, 11% of their mean size", "signs": "agree"}, "entropy_at_298_K_J_mol_K": -218.6, "parting": ["W–F 2.25 Å, order 0.25", "Al–C 3.97 Å, order 0.00"], "forming": ["W–C 2.13 Å, order 1.13", "Al–F 1.80 Å, order 0.65"], "other_bonds_between_the_two": ["O–Al 1.87 Å, order 0.66"], "charge_on_the_first_reactants_atoms_e": -0.01}, {"what": "the reactants' complex", "enthalpy_over_the_free_reactants_at_298_K_kJ_mol": {"ωB97M-V": -82.3, "PW6B95-D3(BJ)": -83.1, "PBE0-D3(BJ)": -79.7, "r²SCAN-D4": -80.8, "range": "3.4 kJ/mol, 4% of their mean size", "signs": "agree"}, "entropy_at_298_K_J_mol_K": -171.9, "parting": ["W–F 2.05 Å, order 0.48", "Al–C 1.98 Å, order 1.01"], "forming": ["W–C 4.19 Å, order 0.00", "Al–F 1.92 Å, order 0.37"], "charge_on_the_first_reactants_atoms_e": 0.33}]}], "rates": {"°C": [100, 200, 300, 400], "log10_rate_constant_cm3_per_molecule_and_s": {"ωB97M-V": [-12.1, -12.8, -13.2, -13.5], "PW6B95-D3(BJ)": [-13.2, -13.6, -13.9, -14.0], "PBE0-D3(BJ)": [-13.7, -14.0, -14.2, -14.3], "r²SCAN-D4": [-15.0, -15.0, -15.0, -15.0], "range": [2.9, 2.2, 1.8, 1.5]}, "ωB97M-V_log10_chance_per_collision": [-2.6, -3.3, -3.8, -4.0], "ωB97M-V_limited_at_300_°C_by": "a saddle", "ωB97M-V_tunnelling_factor_at_the_highest_saddle": [1.0, 1.0, 1.0, 1.0]}, "doubts": ["Some of these results are doubtful; see the notes after them."], "notes_on_the_results": {"doubts": ["DFT didn't confirm the potential's lowest saddle for a stage of the singlet path, so the one given is from its next, which was up to 39 kJ/mol higher.", "Its highest saddle lies below the free reactants in electronic energy, where transition-state theory overstates the rate."]}, "run_times": ["search over shapes, conformers and spins, with the learned potential OrbMol-v2, 4 runs (10 to 18 atoms): 19 to 54 s each on 4 vCPUs (AMD EPYC).", "ωB97X-D3(BJ) relaxations and vibrations, and single points in four functionals, in PySCF, 2 runs (15 to 18 atoms): 557 to 758 s each on 8 vCPUs (AMD EPYC).", "ωB97X-D3(BJ) relaxations and vibrations, and single points in four functionals, in PySCF, 2 runs (10 to 13 atoms): 127 to 320 s each on 4 vCPUs (AMD EPYC).", "search for a reaction's path, with the learned potential OrbMol-v2, 2 runs (28 atoms): 647 to 712 s each on 16 vCPUs (Intel Xeon).", "ωB97X-D3(BJ) single points along a path, and a saddle search from its top, in PySCF (28 atoms): 14,596 s on 16 vCPUs (Intel Xeon).", "ωB97X-V single points along a path, in PySCF (28 atoms): 1,481 s on 32 vCPUs (Intel Xeon).", "ωB97X-D3(BJ) saddle search and vibrations, and single points in four functionals, in PySCF (28 atoms): 16,289 s on 16 vCPUs (AMD EPYC).", "ωB97X-D3(BJ) relaxation of a complex, its vibrations, and single points in four functionals, in PySCF, 3 runs (28 atoms): 2,170 to 4,682 s each on 16 vCPUs (AMD EPYC, Intel Xeon).", "ωB97X-V relaxation of a complex, its vibrations, and single points in four functionals, in PySCF (28 atoms): 5,693 s on 32 vCPUs (AMD EPYC).", "CCSD(T) in a triple-zeta basis, and MP2 in that and a quadruple-zeta one, in PySCF, 2 runs (15 to 18 atoms): 1,465 to 3,445 s each on 16 vCPUs (AMD EPYC, Intel Xeon).", "CCSD(T) in a triple-zeta basis, and MP2 in that and a quadruple-zeta one, in PySCF, 2 runs (10 to 13 atoms): 176 to 398 s each on 8 vCPUs (AMD EPYC)."]}